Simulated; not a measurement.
{"formula": "La11Pd4Al9", "space_group": "Cmmm", "property": "plasma frequency and Fermi velocity", "method": {"name": "r²SCAN", "program": "The DFT code and BoltzTraP2 26.3.1", "known_error": "In our tests on 28 metals, its plasma frequencies missed the measured ones by 13% in the median and were mostly too high, most of all in the magnets Fe and FeSn, at 1.7 and 2.6 times the measured."}, "notes": ["BoltzTraP2 interpolated the bands from 1027 irreducible k-points. The sums over the Fermi surface are at 300 K, without spin–orbit coupling. The plasma frequency is Drude's, unscreened. All electrons are taken to have one mean free path λ, which isn't calculated. Correlations that make electrons heavier are left out."], "structure": {"cell": {"a": 14.593, "b": 21.88, "c": 3.893}, "sites": [["La", "2a", 0, 0, 0], ["La", "4g", 0.309, 0, 0], ["La", "4i", 0, 0.1637, 0], ["La", "4i", 0, 0.3729, 0], ["La", "8p", 0.2349, 0.177, 0], ["Pd", "8q", 0.1593, 0.3974, 0.5], ["Al", "2c", 0.5, 0, 0.5], ["Al", "8q", 0.0972, 0.2694, 0.5], ["Al", "8q", 0.1523, 0.0677, 0.5]], "relaxed_in": "r²SCAN", "starting_structure": "a guess, made by putting other elements into a known structure and scaling its cell"}, "values": {"plasma_frequency_eV": 2.45, "rms_fermi_velocity_1e5_m_per_s": 3.29, "resistivity_times_mean_free_path_1e-16_ohm_m2": 29.5, "lowest_plasma_frequency_eV": 1.4, "highest_plasma_frequency_eV": 3.6, "resistivity_times_mean_free_path_along_best_axis_1e-16_ohm_m2": 14.6, "resistivity_times_mean_free_path_along_worst_axis_1e-16_ohm_m2": 80.2}, "ground_state": {"method": "r²SCAN", "program": "dft", "energy_above_hull_meV_per_atom": 39, "magnetic_order": "none"}, "notes_on_the_results": {"notes": ["The plasma frequency is 3.60 eV along c, 1.77 along a and 1.40 along b, with a root mean square of 2.45. On their own k-mesh, these sums have 0.55 states per eV and atom at the Fermi level.", "The resistivity times λ is 14.6 × 10⁻¹⁶ Ω m² along c, 48.0 along a and 80.2 along b, with a harmonic mean of 29.5."]}, "run_times": {"this_property": ["r²SCAN single point with band energies, 10 runs (24 atoms, 90 k-points): from 21 s (bands at 33 k-points) to 2.8 min (bands at 320 k-points) on 16 vCPUs, summing to 13 min.", "BoltzTraP2, band interpolation and Boltzmann transport, 5 runs (24 atoms, 16 bands): from 3 s (172 irreducible k-points) to 10 s (1,027 irreducible k-points) on 4 vCPUs (AMD EPYC), summing to 26 s.", "Together these used 3.4 vCPU-hours."]}}